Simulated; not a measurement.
{"title": "Diffusion of Cl through Cu, as an interstitial", "series": ["Cl in elemental metals, between the sites", "Light impurities in Cu, between the sites"], "method": "Plane-wave PAW DFT in VASP 6.6.1, in a neutral periodic cell of the ideal crystal, of fixed size, with no spin–orbit coupling. The supercells have no spin, though PBEsol tested the guest's main structures for a moment. The learned potentials PET-MAD-S 1.6 and PET-OMat-S 1.0 proposed structures and shaped the optimiser's steps, and give none of the values. r²SCAN relaxed them with quicker settings: a coarse 2×2×2 k-mesh, a smearing of 0.2 eV, a cutoff of 400 eV, and softer PAW datasets, some with fewer semicore shells. Those also gave the guest's force constants, by central differences with the host held still. Its final energies are single points at 500 eV, with the recommended or harder datasets, on a 6×6×6 mesh in the coarse mesh's density (Harris's energy), extrapolated from a smearing of 0.1 eV to none. For those each structure was given any symmetry that it had within 0.1 Å, and stretched to those datasets' lattice, which was relaxed at 800 eV. r²SCAN+rVV10, PBEsol and RPBE gave single points at those structures on the coarse mesh, stretched to each one's own lattice (for r²SCAN+rVV10 only to first order, by the pressure), and take r²SCAN's correction for the mesh and its force constants. Each relaxed its own gases and elements.", "search": "Between them the potentials found 9 forms and tried 57 paths. r²SCAN's runs on those that could matter numbered 13 for single points, 3 for relaxations and 2 for searches for saddles. Each new saddle that converged was followed down to its ends. Twenty random cases were searched again, harder and from another seed but with the same potentials. They gave no path that was over 0.02 eV (1%) lower. The guest may push out a host atom that stays near, but the crystal has no other defect. In a real film, grain boundaries are often much faster than the lattice.", "definitions": "A migration barrier is the highest saddle of the lowest path found on which the guest can travel without end in those directions, over its lowest form. Directions are on the conventional cell's three axes. The diffusivity is a lone interstitial's, from harmonic transition-state theory for each hop found, summed over the crystal's network of them. It counts only the guest's own vibrations, and leaves out the host's, tunnelling, recrossing, expansion, melting and changes of phase. The theory fails where a barrier is under a few kT, and an error of 0.1 eV is 0.75 decades at 400 °C. The activation energy and D₀ are those of the tangent to ln D against 1/kT. The permeability is the interstitials' steady flux times a film's thickness, with 1 bar of each named gas on one side and no guest on the other. It assumes a dilute solution, surfaces in equilibrium with the gases, and that no compound of the guest forms, so under a reactive gas it's only a coefficient, to be scaled down to the guest's real activity. A relaxation volume is the defect's swelling of the crystal at a fixed shape: the rise in the cell's pressure times its volume, over the bulk modulus for an even scaling of the perfect crystal. A free crystal's can differ much where the crystal is anisotropic or its atoms shift under pressure, and a small one even in sign. The strain energy is roughly what the even swelling would release, and hasn't been taken off.", "known_errors": "We found no sound measurement for this sort of guest and host, so these values are unchecked. In tests, a still finer mesh moved barriers by up to 0.04 eV (3%) in eight cases, harder datasets at 600 eV by up to 0.01 eV (1%) in six, and a self-consistent density by as much in five. The fine mesh's own correction can be 0.2 eV (about 10%), so the path that the coarse one chose may not be quite the lowest. The cell's size wasn't tested. Relaxation volumes come from the coarse mesh, and were up to 12% off for five interstitials, and probably about 20% for copper's vacancy, though one doubtful test gave 50%. A hop that seemed to lie well under the highest had only one single point, which can miss its top.", "doubts": ["Some of these results are doubtful; see the notes after them."], "host": {"name": "Cu", "structure": "face-centred cubic", "space_group": "Fm-3m (225)", "r²SCAN lattice constants, Å": [3.574, 3.574, 3.574], "r²SCAN bulk modulus, under a uniform stretch with no relaxation, GPa": 162, "supercell": "108 sites, about 11 Å or more from their images"}, "traps": "In r²SCAN, a vacancy binds this guest by 3.56 eV. With vacancies in equilibrium, r²SCAN has only about 10^-19 of the guests as interstitials at 400 °C. So a measured diffusivity would be that much lower, unless the guest moves faster with vacancies, which wasn't calculated. Such traps lower the effective diffusivity, but not the steady permeation by interstitials.", "values": {"migration barrier in all three dimensions, eV": {"static": {"r²SCAN": 0.32, "r²SCAN+rVV10": 0.34, "PBEsol": 0.3, "RPBE": 0.2}, "with zero-point energies": {"r²SCAN": 0.31, "r²SCAN+rVV10": 0.33, "PBEsol": 0.29, "RPBE": 0.2}}, "agreement": "r²SCAN, r²SCAN+rVV10, PBEsol and RPBE put the lowest static barrier from 0.20 to 0.34 eV, a spread of 44% of r²SCAN's value. Only r²SCAN is at its own minimum and saddle, which may explain part of that.", "diffusivity": {"log₁₀ D, with D in m²/s": {"100 °C": {"r²SCAN": -10.9, "r²SCAN+rVV10": -11.2, "PBEsol": -10.6, "RPBE": -9.3}, "400 °C": {"r²SCAN": -8.9, "r²SCAN+rVV10": -9.1, "PBEsol": -8.8, "RPBE": -8.1}, "800 °C": {"r²SCAN": -8.0, "r²SCAN+rVV10": -8.1, "PBEsol": -7.9, "RPBE": -7.5}}, "activation energy at 400 °C, eV": {"r²SCAN": 0.32, "r²SCAN+rVV10": 0.34, "PBEsol": 0.3, "RPBE": 0.21}, "log₁₀ D₀ at 400 °C, with D₀ in m²/s": {"r²SCAN": -6.5, "r²SCAN+rVV10": -6.5, "PBEsol": -6.5, "RPBE": -6.5}}, "log₁₀ of the permeability, in atoms m⁻¹ s⁻¹": {"under Cl₂": {"100 °C": {"r²SCAN": -41.8, "r²SCAN+rVV10": -42.9, "PBEsol": -41.8, "RPBE": -38.8}, "400 °C": {"r²SCAN": -15.2, "r²SCAN+rVV10": -15.8, "PBEsol": -15.3, "RPBE": -13.6}, "800 °C": {"r²SCAN": -2.9, "r²SCAN+rVV10": -3.3, "PBEsol": -2.9, "RPBE": -1.8}}, "under HCl and H₂": {"100 °C": {"r²SCAN": -55.1, "r²SCAN+rVV10": -56.1, "PBEsol": -54.6, "RPBE": -51.2}, "400 °C": {"r²SCAN": -22.8, "r²SCAN+rVV10": -23.4, "PBEsol": -22.5, "RPBE": -20.7}, "800 °C": {"r²SCAN": -7.8, "r²SCAN+rVV10": -8.1, "PBEsol": -7.6, "RPBE": -6.4}}}}, "the lowest form, in r²SCAN": {"form": "The guest lies 1.58 Å from the nearest site, which is one of Cu.", "guest's nearest atoms' distances, Å": {"Cu": [2.13, 2.19, 2.19, 2.19, 2.19, 2.25]}, "guest's Bader charge, e": -0.67, "guest's Bader volume, Å³": 13.6, "quanta of the guest's vibrations, meV": [35, 35, 37], "relaxation volume, Å³": 27.6, "strain energy of the fixed cell, eV": 0.31, "atoms around the guest (x y z from it, Å)": "Cu 2.13 0.00 0.00; Cu -0.28 -2.17 0.00; Cu -0.28 0.00 -2.17; Cu -0.28 0.00 2.17; Cu -0.28 2.17 0.00; Cu -2.25 0.00 0.00; Cu 1.62 -1.82 -1.82; Cu 1.62 -1.82 1.82; Cu 1.62 1.82 -1.82; Cu 1.62 1.82 1.82; Cu -2.04 -1.83 -1.83; Cu -2.04 -1.83 1.83; Cu -2.04 1.83 -1.83; Cu -2.04 1.83 1.83"}, "the highest saddle for travel in all three dimensions, in r²SCAN": {"on a hop in which": "the guest moves 1.34 Å", "form": "The guest lies 1.49 Å from the nearest site, which is one of Cu.", "guest's nearest atoms' distances, Å": {"Cu": [2.08, 2.08, 2.08, 2.15]}, "guest's Bader charge, e": -0.56, "guest's Bader volume, Å³": 13.8, "quanta of the guest's vibrations across the path, meV": [45, 45], "relaxation volume, Å³": 29.1, "strain energy of the fixed cell, eV": 0.35, "atoms around the guest (x y z from it, Å)": "Cu 1.03 -1.47 -1.03; Cu -1.47 1.03 -1.03; Cu 1.03 1.03 1.47; Cu -1.24 -1.24 1.24; Cu 0.76 0.76 -2.60; Cu 2.60 0.76 -0.76; Cu 0.76 2.60 -0.76; Cu -1.07 -1.07 -2.61; Cu 2.61 -1.07 1.07; Cu -1.07 2.61 1.07; Cu -1.07 -2.88 -0.77; Cu 0.77 -2.88 1.07; Cu -2.88 -1.07 -0.77; Cu 0.77 -1.07 2.88; Cu -2.88 0.77 1.07; Cu -1.07 0.77 2.88"}, "path": {"about": "These hops can be repeated without end, with any steps between forms that differ by under 0.35 Å, which are taken to have no barrier and aren't listed. Energies here are r²SCAN's with the quicker settings, which can be 0.1 eV or more off, over form A, which is the lowest. A form with no energy wasn't fully relaxed in DFT, and its shape may be a learned potential's.", "forms": {"A": {"energy, eV": 0.0, "form": "The guest lies 1.58 Å from the nearest site, which is one of Cu.", "guest's nearest atoms' distances, Å": {"Cu": [2.13, 2.19, 2.19, 2.19, 2.19, 2.25]}}, "B": {"energy, eV": 0.01, "form": "The guest lies 1.63 Å from the nearest site, which is one of Cu.", "guest's nearest atoms' distances, Å": {"Cu": [2.15, 2.15, 2.19, 2.19, 2.24, 2.24]}}, "C": {"energy, eV": null, "form": "The guest lies 1.54 Å from the nearest site, which is one of Cu.", "guest's nearest atoms' distances, Å": {"Cu": [2.08, 2.08, 2.09, 2.09]}}}, "hops": [{"from": "B", "to": "C", "in which": "the guest moves 1.34 Å", "top, eV": 0.37}, {"from": "C", "to": "B", "in which": "the guest moves 1.34 Å", "top, eV": 0.37}]}, "notes_on_the_results": {"doubts": ["The fixed cell holds 0.31 eV of strain with the lowest interstitial, and in a larger one its energy would probably be lower by half of that or more.", "The fixed cell holds 0.35 eV of strain with the highest saddle, and in a larger one its energy would probably be lower by half of that or more."]}, "run_times": ["a perfect crystal, relaxed in r²SCAN in VASP, 3 runs (1 atoms): 43 to 139 s each on 32 vCPUs (AMD EPYC).", "a perfect crystal, relaxed in PBEsol in VASP, 2 runs (1 atoms): 47 to 59 s each on 32 vCPUs (AMD EPYC).", "a perfect crystal, relaxed in RPBE in VASP, 2 runs (1 atoms): 54 to 70 s each on 32 vCPUs (AMD EPYC, Intel Xeon).", "a perfect crystal, relaxed in r²SCAN+rVV10 in VASP, 2 runs (1 atoms): 77 to 83 s each on 32 vCPUs (Intel Xeon).", "a reference gas, relaxed in r²SCAN in VASP, with its vibrations, 3 runs (2 atoms): 197 to 272 s each on 16 vCPUs (AMD EPYC).", "a reference gas, relaxed in PBEsol in VASP, with its vibrations, 3 runs (2 atoms): 118 to 195 s each on 16 vCPUs (AMD EPYC).", "a reference gas, relaxed in RPBE in VASP, with its vibrations, 3 runs (2 atoms): 90 to 118 s each on 16 vCPUs (AMD EPYC).", "a reference gas, relaxed in r²SCAN+rVV10 in VASP, with its vibrations, 3 runs (2 atoms): 550 to 918 s each on 16 vCPUs (AMD EPYC).", "single points in r²SCAN and r²SCAN+rVV10 in VASP, with Bader charges by critic2, and r²SCAN's levels on the fine mesh, 3 runs (108 to 109 atoms): 1,511 to 2,549 s each on 32 vCPUs (AMD EPYC).", "a PBEsol single point in VASP, on the coarse mesh, 3 runs (108 to 109 atoms): 573 to 878 s each on 16 vCPUs (AMD EPYC).", "a RPBE single point in VASP, on the coarse mesh, 3 runs (108 to 109 atoms): 661 to 1,032 s each on 16 vCPUs (AMD EPYC).", "a search for forms and paths with the learned potential PET-MAD-S 1.6, which only proposes structures (109 atoms): 985 s on 8 vCPUs (AMD EPYC).", "a search for forms and paths with the learned potential PET-OMat-S 1.0, which only proposes structures (109 atoms): 342 s on 8 vCPUs (AMD EPYC).", "the choice of the next runs, with any further paths from the learned potential PET-MAD-S 1.6, 5 runs: 2 to 4 s each on 4 vCPUs (AMD EPYC, Intel Xeon).", "a r²SCAN single point in VASP, to screen a proposed structure, 13 runs (109 atoms): 503 to 992 s each on 16 vCPUs (AMD EPYC, Intel Xeon).", "a r²SCAN relaxation in VASP, with the guest's force constants, 3 runs (109 atoms): 2,232 to 3,905 s each on 32 vCPUs (AMD EPYC).", "a r²SCAN search for a saddle in VASP, with the guest's force constants and a descent to its ends, 2 runs (109 atoms): 3,922 to 4,318 s each on 32 vCPUs (AMD EPYC).", "PBEsol single points in VASP, with and without spin, 2 runs (109 atoms): 1,635 to 1,940 s each on 16 vCPUs (AMD EPYC, Intel Xeon)."]}